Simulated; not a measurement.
{"formula": "TaPtTe2", "space_group": "P2_1/c", "property": "orbital make-up of the electronic states", "method": {"name": "r²SCAN+rVV10, with Löwdin's projections of the states", "program": "our DFT code", "known_error": "In our tests on 61 crystals, our DFT code and VASP agreed within 0.05 eV on a centre and 1 point on a share nine times in ten, but another choice of orbitals often changes a share by 10 to 60% of itself, and typically moves a centre by 0.1 eV, or by 0.3 for an early metal's d and 0.7 for a metal's p."}, "notes": ["Our DFT code projects the states on free atoms' orbitals, made orthogonal by Löwdin's method, and our own script averages over energy, so counts and shares are approximate.", "A shell's centre is the mean energy of the middle 80% of its filled states, over all its element's atoms, and its marks are the means around their 10% and 90% points. Its count includes its share of the bonds, so a formally empty shell has one too.", "Energies are from the Fermi level, and states are counted down to −12 eV, or −17 for Ta 5d, Te 5s and Te 5p. A shell may have gaps between its marks, so its centre is a mean and needn't be a level. Weight in a distant band can pull a mark far out, and the centre too.", "Densities of states are of both spins, and are converged to about 5%, except beside narrow peaks and in dips. Those at the Fermi level are averaged over about 0.1 eV, so beside a steep edge they take in its tail.", "The rest of the states lies in shells that aren't named, such as most elements' outer s, or in no orbital, as between the atoms. Most metals' empty p shells aren't projected on, so their neighbours' counts and shares take in part of that weight.", "These states are calculated without spin–orbit coupling, which would split Pt 5d, Ta 5d and Te 5p."], "values": {"filled_shells": {"Pt 5d": {"electrons_per_atom": 8.8, "centre_eV": -4.42, "lower_mark_eV": -6.3, "upper_mark_eV": -1.8}, "Ta 5d": {"electrons_per_atom": 4.1, "centre_eV": -3.04, "lower_mark_eV": -7.4, "upper_mark_eV": -0.6}, "Te 5s": {"electrons_per_atom": 1.8, "centre_eV": -12.03, "lower_mark_eV": -13.1, "upper_mark_eV": -6.3}, "Te 5p": {"electrons_per_atom": 4.2, "centre_eV": -3.87, "lower_mark_eV": -6.6, "upper_mark_eV": -1.4}}, "states_at_the_fermi_level_per_eV_per_atom": 0.53, "mean_states_per_eV_per_atom_in_ranges_from_the_fermi_level": {"−1.5 to 0 eV": 0.44, "−0.3 to 0 eV": 0.36, "0 to 0.3 eV": 0.69, "0 to 1.5 eV": 0.52}, "shares_at_the_fermi_level_percent": {"Ta 5d": 54, "Te 5p": 23, "Pt 5d": 15, "Te 5s": 1, "the rest": 6}, "states_at_the_fermi_level_per_eV_per_atom_of_its_element": {"Pt 5d": 0.32, "Ta 5d": 1.14, "Te 5s": 0.01, "Te 5p": 0.25}}, "structure": {"cell": {"a": 8.473, "b": 6.379, "c": 8.071, "beta": 116.1}, "sites": [["Pt", "4e", 0.1226, 0.1453, 0.0554], ["Ta", "4e", 0.0244, 0.5219, 0.8184], ["Te", "4e", 0.2323, 0.7292, 0.1492], ["Te", "4e", 0.3264, 0.2329, 0.4069]], "relaxed_in": "r²SCAN+rVV10", "starting_structure": "a guess, made by putting other elements into a known structure and scaling its cell"}, "ground_state": {"method": "r²SCAN+rVV10", "program": "our DFT code", "energy_above_hull_meV_per_atom": 126, "magnetic_order": "none"}, "notes_on_the_results": {"notes": ["Within 1.5 eV of the Fermi level the density of states, per eV and atom and averaged over about 0.1 eV, is highest (0.84) at the lower end of that range. Within 1.5 eV of the Fermi level it is lowest (0.20) at +0.50 eV."]}, "run_times": {"this_property": ["Our DFT code, r²SCAN+rVV10 single point with density of states (16 atoms, 150 k-points, 891-point k-mesh for the density of states): 64 s on 16 vCPUs (AMD EPYC)."]}}